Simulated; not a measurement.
{"series": "The (110) films of HfN (rock salt)", "what_changes": "the thickness", "about": "These values are gathered from the members' own records, and the series may have further members that aren't given here. A pair of members is compared in the methods that have both. The methods disagree on it if two put it in opposite orders, each by more than any stated margin, and it's otherwise too close to tell if one is within that margin. Signs are counted likewise. A percentage is null where the mean size is within the margin. Agreement between methods doesn't show that they're right.", "quantities": [{"quantity": "the ballistic conductance per area along [1-10], in 1/(fΩ m²)", "methods_and_checks": [{"for": ["0.48 nm, of Hf3N3", "1.12 nm, of Hf7N7", "1.75 nm, of Hf11N11"], "about": "Plane-wave DFT in VASP, for perfect, free-standing cuts through the crystal, relaxed in r²SCAN in their shortest repeat, and scaled to each other method's lattice. Sizes are nominal. The ballistic conductance counts the open channels at 300 K, and isn't a resistivity. It hasn't been checked against measurements."}, {"for": ["0.64 nm, of Hf4N4"], "about": "Plane-wave DFT in VASP, for perfect, free-standing cuts through the crystal, relaxed in r²SCAN in their shortest repeat, and scaled to each other method's lattice. PBEsol+SOC has spin–orbit coupling. Sizes are nominal. The ballistic conductance counts the open channels at 300 K, and isn't a resistivity. It hasn't been checked against measurements."}], "members": [{"member": "0.48 nm, of Hf3N3", "note": "It has moments in r²SCAN, unlike the bulk in these runs. r²SCAN tends to overestimate a metal's moments, so they may be too large or spurious.", "r²SCAN": 0.888, "PBEsol": 1.15, "RPBE": 1.08}, {"member": "0.64 nm, of Hf4N4", "note": "It has moments in r²SCAN, unlike the bulk in these runs. r²SCAN tends to overestimate a metal's moments, so they may be too large or spurious. The methods differ by over half on the largest moment, which is part of their spread. PBEsol's state has some spin, which PBEsol+SOC leaves out, so their difference needn't have the size, or even the sign, of spin–orbit coupling's own effect. In PBEsol a start from larger moments didn't settle or gave no result. In RPBE two starts ended in different states of the spins. In PBEsol+SOC the conductance changes by over half within 0.1 eV of the chemical potential, so a small error in the levels would move it much.", "r²SCAN": 0.748, "PBEsol": 0.774, "RPBE": 0.767, "PBEsol+SOC": 0.726}, {"member": "1.12 nm, of Hf7N7", "note": "It has moments in r²SCAN, unlike the bulk in these runs. r²SCAN tends to overestimate a metal's moments, so they may be too large or spurious.", "r²SCAN": 0.774, "PBEsol": 0.855, "RPBE": 0.802}, {"member": "1.75 nm, of Hf11N11", "note": "It has moments in r²SCAN, unlike the bulk in these runs. r²SCAN tends to overestimate a metal's moments, so they may be too large or spurious.", "r²SCAN": 0.831, "PBEsol": 0.9, "RPBE": 0.845}], "agreement": {"margin": 0.03, "all methods": {"on_each_member's_sign": {"agree": 4, "disagree": 0}, "on_each_pair's_order": {"agree": 5, "disagree": 0, "too_close_to_tell": 1}}, "PBEsol against r²SCAN": {"on_each_member's_sign": {"agree": 4, "disagree": 0}, "on_each_pair's_order": {"agree": 5, "disagree": 0, "too_close_to_tell": 1}, "mean_difference": 0.109, "mean_absolute_difference_as_percent_of_the_mean_size": 13.5, "mean_absolute_difference_in_changes_between_members_as_percent_of_their_mean_size": 150.9}, "RPBE against r²SCAN": {"on_each_member's_sign": {"agree": 4, "disagree": 0}, "on_each_pair's_order": {"agree": 5, "disagree": 0, "too_close_to_tell": 1}, "mean_difference": 0.0633, "mean_absolute_difference_as_percent_of_the_mean_size": 7.8, "mean_absolute_difference_in_changes_between_members_as_percent_of_their_mean_size": 113.8}}}, {"quantity": "the ballistic conductance per area along [001], in 1/(fΩ m²)", "methods_and_checks": [{"for": ["0.48 nm, of Hf3N3", "1.12 nm, of Hf7N7", "1.75 nm, of Hf11N11"], "about": "Plane-wave DFT in VASP, for perfect, free-standing cuts through the crystal, relaxed in r²SCAN in their shortest repeat, and scaled to each other method's lattice. Sizes are nominal. The ballistic conductance counts the open channels at 300 K, and isn't a resistivity. It hasn't been checked against measurements."}, {"for": ["0.64 nm, of Hf4N4"], "about": "Plane-wave DFT in VASP, for perfect, free-standing cuts through the crystal, relaxed in r²SCAN in their shortest repeat, and scaled to each other method's lattice. PBEsol+SOC has spin–orbit coupling. Sizes are nominal. The ballistic conductance counts the open channels at 300 K, and isn't a resistivity. It hasn't been checked against measurements."}], "members": [{"member": "0.48 nm, of Hf3N3", "note": "It has moments in r²SCAN, unlike the bulk in these runs. r²SCAN tends to overestimate a metal's moments, so they may be too large or spurious.", "r²SCAN": 0.457, "PBEsol": 0.631, "RPBE": 0.55}, {"member": "0.64 nm, of Hf4N4", "note": "It has moments in r²SCAN, unlike the bulk in these runs. r²SCAN tends to overestimate a metal's moments, so they may be too large or spurious. The methods differ by over half on the largest moment, which is part of their spread. PBEsol's state has some spin, which PBEsol+SOC leaves out, so their difference needn't have the size, or even the sign, of spin–orbit coupling's own effect. In PBEsol a start from larger moments didn't settle or gave no result. In RPBE two starts ended in different states of the spins. In PBEsol+SOC the conductance changes by over half within 0.1 eV of the chemical potential, so a small error in the levels would move it much.", "r²SCAN": 0.712, "PBEsol": 0.54, "RPBE": 0.724, "PBEsol+SOC": 0.512}, {"member": "1.12 nm, of Hf7N7", "note": "It has moments in r²SCAN, unlike the bulk in these runs. r²SCAN tends to overestimate a metal's moments, so they may be too large or spurious.", "r²SCAN": 0.807, "PBEsol": 0.822, "RPBE": 0.775}, {"member": "1.75 nm, of Hf11N11", "note": "It has moments in r²SCAN, unlike the bulk in these runs. r²SCAN tends to overestimate a metal's moments, so they may be too large or spurious.", "r²SCAN": 0.866, "PBEsol": 0.888, "RPBE": 0.823}], "agreement": {"margin": 0.03, "all methods": {"on_each_member's_sign": {"agree": 4, "disagree": 0}, "on_each_pair's_order": {"agree": 5, "disagree": 1}}, "PBEsol against r²SCAN": {"on_each_member's_sign": {"agree": 4, "disagree": 0}, "on_each_pair's_order": {"agree": 5, "disagree": 1}, "mean_difference": 0.00975, "mean_absolute_difference_as_percent_of_the_mean_size": 13.5, "mean_absolute_difference_in_changes_between_members_as_percent_of_their_mean_size": 79.0}, "RPBE against r²SCAN": {"on_each_member's_sign": {"agree": 4, "disagree": 0}, "on_each_pair's_order": {"agree": 6, "disagree": 0}, "mean_difference": 0.0075, "mean_absolute_difference_as_percent_of_the_mean_size": 6.3, "mean_absolute_difference_in_changes_between_members_as_percent_of_their_mean_size": 34.2}}}, {"quantity": "the excess energy over the bulk and any surplus element, for the nominal surface, as a mean of both faces, in J/m²", "methods_and_checks": [{"for": ["0.48 nm, of Hf3N3", "1.12 nm, of Hf7N7", "1.75 nm, of Hf11N11"], "about": "Plane-wave DFT in VASP, for perfect, free-standing cuts through the crystal, relaxed in r²SCAN in their shortest repeat, and scaled to each other method's lattice. Sizes are nominal. The ballistic conductance counts the open channels at 300 K, and isn't a resistivity. It hasn't been checked against measurements."}, {"for": ["0.64 nm, of Hf4N4"], "about": "Plane-wave DFT in VASP, for perfect, free-standing cuts through the crystal, relaxed in r²SCAN in their shortest repeat, and scaled to each other method's lattice. PBEsol+SOC has spin–orbit coupling. Sizes are nominal. The ballistic conductance counts the open channels at 300 K, and isn't a resistivity. It hasn't been checked against measurements."}], "members": [{"member": "0.48 nm, of Hf3N3", "note": "It has moments in r²SCAN, unlike the bulk in these runs. r²SCAN tends to overestimate a metal's moments, so they may be too large or spurious.", "r²SCAN": 2.93, "PBEsol": 3.14, "RPBE": 2.5}, {"member": "0.64 nm, of Hf4N4", "note": "It has moments in r²SCAN, unlike the bulk in these runs. r²SCAN tends to overestimate a metal's moments, so they may be too large or spurious. The methods differ by over half on the largest moment, which is part of their spread. PBEsol's state has some spin, which PBEsol+SOC leaves out, so their difference needn't have the size, or even the sign, of spin–orbit coupling's own effect. In PBEsol a start from larger moments didn't settle or gave no result. In RPBE two starts ended in different states of the spins. In PBEsol+SOC the conductance changes by over half within 0.1 eV of the chemical potential, so a small error in the levels would move it much.", "r²SCAN": 2.84, "PBEsol": 3.12, "RPBE": 2.44}, {"member": "1.12 nm, of Hf7N7", "note": "It has moments in r²SCAN, unlike the bulk in these runs. r²SCAN tends to overestimate a metal's moments, so they may be too large or spurious.", "r²SCAN": 2.76, "PBEsol": 3.04, "RPBE": 2.36}, {"member": "1.75 nm, of Hf11N11", "note": "It has moments in r²SCAN, unlike the bulk in these runs. r²SCAN tends to overestimate a metal's moments, so they may be too large or spurious.", "r²SCAN": 2.77, "PBEsol": 3.05, "RPBE": 2.37}], "agreement": {"margin": 0.03, "all methods": {"on_each_member's_sign": {"agree": 4, "disagree": 0}, "on_each_pair's_order": {"agree": 4, "disagree": 0, "too_close_to_tell": 2}}, "PBEsol against r²SCAN": {"on_each_member's_sign": {"agree": 4, "disagree": 0}, "on_each_pair's_order": {"agree": 4, "disagree": 0, "too_close_to_tell": 2}, "mean_difference": 0.263, "mean_absolute_difference_as_percent_of_the_mean_size": 9.3, "mean_absolute_difference_in_changes_between_members_as_percent_of_their_mean_size": 36.2}, "RPBE against r²SCAN": {"on_each_member's_sign": {"agree": 4, "disagree": 0}, "on_each_pair's_order": {"agree": 5, "disagree": 0, "too_close_to_tell": 1}, "mean_difference": -0.407, "mean_absolute_difference_as_percent_of_the_mean_size": 14.4, "mean_absolute_difference_in_changes_between_members_as_percent_of_their_mean_size": 15.5}}}]}